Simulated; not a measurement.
{"property": "ideal shear strength", "host": "ZnS", "host_structure": "wurtzite", "load": "shear on (1 0 -1 0) along [-1 2 -1 0]", "series": ["Ideal strengths of wurtzite ZnS", "The ideal strength of wurtzite crystals in shear on (1 0 -1 0) along [-1 2 -1 0]"], "definition": "The crystal's (1 0 -1 0) planes, whose normal is z, are sheared evenly towards [-1 2 -1 0], which is x, with its atoms and the other five stresses relaxed. The ideal strength is the first peak of the true stress against the engineering strain, along a path that keeps the cell's periodicity and the symmetry that the load leaves. It is an upper bound for a crystal with no defects, and real ones usually fail far below it.", "method": "r²SCAN, PBEsol and RPBE each relaxed the crystal and followed its own path, in VASP 6.6.1 (a patched build), in a cell of 4 atoms with 1,536 k-points and Gaussian smearing of 0.1 eV. All values are from plane waves to 600 eV and the PAW datasets Zn_GW and S_h. Stresses were corrected for the basis's Pulay stress. An optimiser of ours relaxed whatever the load's symmetry leaves free, until what was left should change the stress by about 1% or 0.02 GPa, though a point, even the peak, can be some 6% high where the crystal is about to give way. The highest point was then nudged, within that symmetry, and relaxed again more tightly. A fall of under 2% or 0.03 GPa isn't counted as a peak. The peak is the highest calculated point, so its strain can be off by half a step, and its stress can be about 2% low. HSE06 is a single point at r²SCAN's peak, on 125 k-points. Its stress is the slope of its energy along that path, with r²SCAN's change to the finer mesh added, so it only estimates its own peak. The runs had no spin. r²SCAN's path was tested near its highest stress, and further back if it was unstable there. The test took the phonons by finite displacements (Phonopy), at the 8 wavevectors of a supercell of 32 atoms with 28 k-points, and long waves in every direction from the elastic constants under that stress. It misses instabilities at other wavevectors, and any that has healed by that strain. Wavevectors are in the conventional cell's reciprocal vectors. Gaps are those on the k-mesh. There is no spin–orbit coupling, zero-point motion or temperature.", "known_errors": "On the cases calculated so far, the main method missed its check against published measurements, most of them taken from abstracts or at second hand: a crystal's lowest limit in shear differed from the stress at an indenter's first pop-in by 38% (1.9 GPa) at the median of 22 crystals, and was the higher in 12, and the order was right in 83% of the pairs whose measurements differ by over 30%. In a sample of cases, a finer k-mesh with less smearing moved most peaks by under 1%, but several metals' by up to 7%. Where a curve pauses, the mesh can also decide whether that pause counts as the first peak, and so change the value severalfold. Single points in a second code, our DFT code, on the same structures gave most peak stresses within 2%, and all over 1 GPa within 6%. Where PBEsol's peak was estimated in the same way as HSE06's, as a test, it missed that functional's own by 1% at the median, but by over 10% in a few cases.", "peak_stress_GPa": {"r2SCAN": 6.43, "PBEsol": 6.1, "RPBE": 5.85, "HSE06": 6.5}, "agreement": "The methods span 0.65 GPa, or 10% of their mean size.", "strain_at_the_peak_percent": {"r2SCAN": 31.5, "PBEsol": 31.5, "RPBE": 31.5}, "how_the_path_ends": {"r2SCAN, PBEsol and RPBE": "The stress passes through a smooth peak."}, "earlier_instability": "In r²SCAN no tested phonon or long wave is clearly unstable at a strain of 28.0%, where the stress is 99% of its highest.", "peak_stress_over_modulus_under_this_load_r2SCAN": 0.188, "unstrained_crystal": {"space_group": "P6_3mc (186)", "conventional_cell_to_which_the_indices_refer": {"r2SCAN": {"a_ang": 3.808, "c_ang": 6.251, "gamma": 120.0}, "PBEsol": {"a_ang": 3.784, "c_ang": 6.211, "gamma": 120.0}, "RPBE": {"a_ang": 3.896, "c_ang": 6.382, "gamma": 120.0}}, "modulus_under_this_load_from_the_elastic_constants_r2SCAN_GPa": 34, "the_same_from_a_parabola_through_the_path's_first_three_points_r2SCAN_GPa": 33, "structure_r2SCAN": {"cell_ang": [[-1.904, 0.0, 3.298], [3.808, 0.0, 0.0], [0.0, 6.251, 0.0]], "atoms_ang": ["Zn 1.904 0.009 1.099", "Zn 0.000 3.134 2.199", "S 1.904 2.347 1.099", "S 0.000 5.473 2.199"]}}, "path_r2SCAN": {"columns": ["strain_percent", "stress_GPa", "energy_meV_per_atom", "volume_change_percent", "strain_along_z_percent", "the_Zn–S_bond_that_stretches_most_ang", "gap_eV"], "rows": ["0.0 | 0.0 | 0.0 | 0.0 | 0.0 | 2.335 | 2.76", "1.4 | 0.47 | 0.4 | 0.0 | 0.0 | 2.338 | 2.73", "3.5 | 1.19 | 2.5 | -0.1 | 0.1 | 2.342 | 2.68", "7.0 | 2.36 | 10.2 | -0.1 | 0.4 | 2.35 | 2.59", "10.5 | 3.42 | 22.7 | -0.3 | 0.8 | 2.36 | 2.5", "14.0 | 4.35 | 39.4 | -0.6 | 1.3 | 2.371 | 2.42", "17.5 | 5.11 | 59.9 | -0.9 | 2.0 | 2.384 | 2.35", "21.0 | 5.69 | 83.2 | -1.4 | 2.6 | 2.397 | 2.26", "24.5 | 6.11 | 108.7 | -2.0 | 3.3 | 2.411 | 2.05", "28.0 | 6.36 | 135.4 | -2.6 | 4.0 | 2.427 | 1.86", "31.5 | 6.43 | 162.7 | -3.3 | 4.6 | 2.447 | 1.68", "35.0 | 6.31 | 189.6 | -4.2 | 5.1 | 2.465 | 1.54", "38.5 | 5.98 | 215.4 | -5.1 | 5.4 | 2.482 | 1.38"]}, "tests_of_stability_r2SCAN": {"columns": ["strain_percent", "lowest_phonon", "stiffness_of_the_softest_long_wave_GPa"], "rows": ["28.0 | 1.47 THz at q = (0.5, 0, 0) | 5.8"]}, "path_PBEsol_strain_percent_and_stress_GPa": "0.0 0.0; 1.4 0.47; 3.5 1.16; 7.0 2.28; 10.5 3.31; 14.0 4.23; 17.5 4.96; 21.0 5.52; 24.5 5.9; 28.0 6.09; 31.5 6.1; 35.0 5.92", "path_RPBE_strain_percent_and_stress_GPa": "0.0 0.0; 1.4 0.43; 3.5 1.08; 7.0 2.11; 10.5 3.07; 14.0 3.91; 17.5 4.61; 21.0 5.14; 24.5 5.51; 28.0 5.75; 31.5 5.85; 35.0 5.79; 38.5 5.6", "at_the_highest_stress_r2SCAN": {"space_group": "P2_1 (4)", "stresses_xx_yy_zz_yz_xz_xy_GPa_tension_positive": [0.01, 0.0, 0.01, 0.0, 6.43, 0.0], "bonds_in_the_cell_with_their_lengths_unstrained_and_here_ang": ["2 Zn–S: 2.34 to 2.45", "2 Zn–S: 2.34 to 2.44", "2 Zn–S: 2.34 to 2.31", "2 Zn–S: 2.34 to 2.30"], "structure": {"cell_ang": [[-0.77, 0.0, 3.45], [3.619, 0.0, 0.0], [0.0, 6.079, 0.0]], "atoms_ang": ["Zn 2.127 0.007 1.181", "Zn 0.721 3.047 2.268", "S 2.434 2.284 0.937", "S 0.414 5.324 2.513"]}}, "gaps_there_on_HSE06's_mesh_eV": {"HSE06": 2.69, "r2SCAN": 1.99}, "run_times": ["r²SCAN relaxation of the crystal, in VASP (4 atoms): 307 s on 16 vCPUs (Intel Xeon).", "r²SCAN relaxations along the path, in VASP, 3 runs (4 atoms): 1,273 to 1,409 s each on 16 vCPUs (AMD EPYC, Intel Xeon).", "HSE06 single point at the peak, in VASP (4 atoms): 853 s on 32 vCPUs (AMD EPYC).", "r²SCAN single point at the peak, in VASP (4 atoms): 31 s on 16 vCPUs (AMD EPYC).", "r²SCAN phonons and stiffness of the unstrained crystal, in VASP (32 atoms): 4,164 s on 32 vCPUs (AMD EPYC).", "r²SCAN phonons and stiffness of the strained crystal, in VASP (32 atoms): 8,938 s on 32 vCPUs (Intel Xeon).", "PBEsol relaxation of the crystal, in VASP (4 atoms): 61 s on 16 vCPUs (Intel Xeon).", "PBEsol relaxations along the path, in VASP (4 atoms): 907 s on 16 vCPUs (AMD EPYC).", "RPBE relaxation of the crystal, in VASP (4 atoms): 58 s on 16 vCPUs (Intel Xeon).", "RPBE relaxations along the path, in VASP (4 atoms): 1,240 s on 16 vCPUs (AMD EPYC)."]}